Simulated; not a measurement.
{"material": "I4/mcm TlInTe₂(110) on P2₁/c HfO₂(11-1)", "family": "junctions of semiconductors and insulators", "design": {"substrate": "HfO2", "film": "TlInTe2", "fit": 1}, "method": "One abrupt interface between two stoichiometric slabs in vacuum, at 0 K, with the film strained to the substrate. Indices are on the axes of each space group's standard setting. Each crystal was relaxed beforehand in r²SCAN+rVV10 in VASP. The learned potential PET-MAD ranked its faces and endings, and with D3 chose the arrangement, and but for magnetic metals and some other magnets set the film's thinning and inner displacements and each slab's far face, which DFT holds as they are. r²SCAN+rVV10 in our DFT code (PAW, 480 eV, dipole correction) relaxed up to 6 Å on each side of the interface, and the same atoms of each slab alone, for up to three pairs of endings. The values are those of the pair with the highest work of separation less the cost of its two cuts, which is the potential's less what the bare slabs gain in DFT. Band edges are those of the unstrained bulk crystals in HSE06, plus any spin–orbit shift from r²SCAN in VASP, lined up by the atoms' potentials in each slab's middle, and followed to the interface along any field there.", "check_against_measurements": {"summary": "The valence offsets were compared with published measurements on 103 pairs, whatever face was measured, and the conduction offsets on 40, many of them derived from measured gaps. They were 0.91 and 0.93 eV off (root mean square). Half of the valence offsets were within 0.38 eV, but 19 missed by over 1 eV, and the worst by 3.9 eV. Sorted afterwards, those with a face that is said to be made neutral by a partly filled plane, or with a warning of a field, did no better than predicting no change, and those with a gap of over 6 eV were about 1.2 eV off. The work and the dipole are unchecked. About a fifth of the library was added after this comparison: most of its magnets, ordered alloys and semimetals, every crystal of over 24 atoms, and those with Pr, Nd or a noble gas.", "properties": {"valence offset": {"bar": "missed, with a mean error in a change of 0.92 eV, against a bar of 0.35 and 1.76 for predicting no change", "least_change_taken_as_resolved": "0.95 eV"}, "conduction offset": {"bar": "missed, with a mean error in a change of 0.70 eV, against a bar of 0.35 and 1.42 for predicting no change", "least_change_taken_as_resolved": "0.95 eV"}}}, "warnings": ["Spin–orbit coupling may close or invert TlInTe₂'s gap, which these edges don't allow for, so they may be out by a few tenths of an eV.", "Nothing tests how far the two crystals would react in time, or whether this interface could be grown. Other faces, endings or oxygen contents can give very different values."], "caution": "Some of these results are doubtful; see the notes after them.", "substrate": {"formula": "HfO2", "space_group": "P2_1/c", "lattice_lengths_A": [5.093, 5.17, 5.267], "face": "(11-1)", "cells_in_the_ending": 1, "outer_planes_before_relaxing": "O, O₂ at 0.5 Å, Hf₂O at 1.0 Å, Hf₂O at 1.4 Å", "on_the_relaxed_bare_face": "each element's outermost atom lies at a depth of 0.0 Å for O and 0.9 Å for Hf", "hse06_gap_eV": 5.67, "r2scan_rvv10_gap_without_spin_orbit_coupling_eV": 4.57, "spin_orbit_coupling_included": true, "bare_ionisation_energy_eV": 7.94, "bare_electron_affinity_eV": 2.28}, "film": {"formula": "TlInTe2", "space_group": "I4/mcm", "lattice_lengths_A": [8.534, 8.534, 7.23], "face": "(110)", "cells_in_the_ending": 1, "outer_planes_before_relaxing": "Tl, Te at 0.8 Å (the cut goes through a plane of Tl₂, and leaves it partly filled, with Tl)", "on_the_relaxed_bare_face": "each element's outermost atom lies at a depth of 0.0 Å for Tl, 0.4 Å for Te and 2.6 Å for In", "note": "The lattice lengths are the unstrained crystal's, and the bare levels the strained film's.", "hse06_gap_eV": 0.91, "r2scan_rvv10_gap_without_spin_orbit_coupling_eV": 0.71, "spin_orbit_coupling_included": true, "bare_ionisation_energy_eV": 4.42, "bare_electron_affinity_eV": 3.51}, "fit": "1 cell of TlInTe₂(110) on 1 of HfO₂(11-1), with [1-11] along [101], in 43.6 Å² and 104 atoms; the film is strained by +4.9% and −4.8% in the plane and +0.1% along its normal", "values": {"valence_offset_eV": 3.08, "conduction_offset_eV": -1.67, "work_of_separation_J_per_m2": 0.47, "shortest_distance_across_A": 2.62, "interface_dipole_eV": -0.43, "alignment": "straddling (type I), with the lower conduction edge in TlInTe₂ and the higher valence edge in TlInTe₂"}, "standard_errors": {}, "definitions": {"valence_offset_eV": "The film's valence edge less the substrate's.", "conduction_offset_eV": "The film's conduction edge less the substrate's.", "work_of_separation_J_per_m2": "The energy to part the interface into two relaxed slabs, with the film still strained.", "shortest_distance_across_A": "The shortest distance between an atom of the substrate and one of the film.", "interface_dipole_eV": "How far joining raises the film's levels against the substrate's, from where a common vacuum level puts them."}, "search": ["the learned potential PET-MAD, with D3's dispersion, relaxed 32 placings, and has a work of separation of 0.46 J/m² for this one", "HfO₂ ends, before relaxing and in one cell of its face, in O, O₂ at 0.5 Å, Hf₂O at 1.0 Å, Hf₂O at 1.4 Å", "TlInTe₂ ends, before relaxing and in one cell of its face, in Tl, Te at 0.8 Å (the cut goes through a plane of Tl₂, and leaves it partly filled, with Tl)"], "other_endings": [], "bonding": "shortest distance across 2.62 Å (Tl–O, the film's atom first); contacts within 1.17 times their covalent radii and 0.7 Å of both atoms' shortest: Te–Hf 2.3 per nm² at 3.21 Å", "structure": {"cell_A": [[6.701, 0.0, 0.0], [3.217, 6.506, 0.0], [0.0, 0.0, 57.6]], "symbols": "O O O Hf O Hf Hf O Hf O O O O O O Hf O Hf Hf O Hf O O O O O O Hf O Hf Hf O Hf O O O O O O Hf O Hf Hf O Hf O O O O O O Hf O Hf Hf O Hf O O O O O O Hf O Hf Hf O Hf O O O Tl Te In In Te Te Te Tl Tl Te In In Te Te Te Tl Tl Te In In Te Te Te Tl Tl Te In In Te Te Te Tl", "substrate_atoms": 72, "positions_from_the_learned_potential_A": [[4.36, 2.14, 7.24], [1.39, 1.3, 7.69], [6.09, 4.48, 7.79], [6.1, 2.25, 8.14], [5.95, 0.16, 8.19], [4.46, 5.87, 8.41], [7.86, 5.16, 8.7], [3.08, 4.29, 8.35], [2.99, 2.24, 8.67], [3.2, 0.11, 9.19], [7.71, 3.19, 9.4], [4.91, 2.4, 9.73], [4.22, 6.13, 10.37], [8.16, 5.44, 10.75], [2.74, 2.02, 10.97], [6.17, 6.36, 11.3], [5.99, 4.32, 11.45], [7.93, 3.39, 11.53], [4.69, 2.76, 11.72], [6.63, 1.84, 11.84], [9.64, 6.34, 12.0], [3.19, 4.17, 12.3], [4.45, 0.74, 12.51], [4.88, 6.46, 12.88], [7.72, 3.81, 13.55], [4.93, 3.02, 13.92], [9.41, 6.12, 14.13], [2.96, 3.93, 14.44], [2.76, 1.91, 14.58], [4.7, 1.02, 14.7], [1.47, 0.35, 14.87], [6.62, 5.97, 14.99], [6.43, 3.94, 15.13], [6.67, 1.76, 15.44], [4.45, 4.85, 15.65], [8.36, 4.06, 16.02], [4.5, 1.42, 16.69], [1.71, 0.63, 17.06], [6.19, 3.72, 17.27], [6.44, 1.54, 17.58], [9.46, 6.02, 17.72], [4.7, 5.13, 17.84], [8.17, 4.46, 18.01], [3.4, 3.57, 18.13], [3.21, 1.55, 18.27], [6.67, 5.87, 18.58], [1.23, 2.46, 18.79], [5.15, 1.66, 19.16], [4.5, 5.53, 19.82], [8.4, 4.74, 20.21], [2.98, 1.31, 20.41], [6.43, 5.65, 20.71], [6.23, 3.64, 20.88], [1.48, 2.72, 20.96], [4.94, 2.08, 21.15], [6.87, 1.16, 21.24], [3.22, 5.63, 21.42], [3.42, 3.46, 21.74], [4.71, 0.04, 21.95], [5.15, 5.86, 22.35], [7.96, 3.05, 22.97], [5.15, 2.28, 23.28], [2.97, 5.37, 23.54], [3.18, 3.21, 23.98], [3.09, 1.19, 24.36], [4.99, 0.32, 24.0], [4.92, 6.1, 24.35], [6.9, 5.29, 24.45], [6.74, 3.2, 24.53], [6.78, 1.04, 24.88], [4.77, 4.11, 25.0], [1.8, 3.36, 25.48], [3.57, 2.94, 50.36], [6.92, 2.91, 49.94], [6.18, 4.59, 47.8], [0.99, 1.25, 47.8], [3.78, 0.79, 47.79], [3.39, 5.05, 47.79], [6.93, 2.92, 45.65], [8.54, 6.17, 44.74], [3.58, 2.91, 44.79], [5.19, 6.17, 43.9], [1.19, 1.32, 41.74], [5.98, 4.51, 41.74], [2.04, 4.03, 41.74], [5.12, 1.79, 41.74], [5.19, 6.17, 39.58], [3.58, 2.91, 38.7], [8.54, 6.17, 38.75], [6.93, 2.92, 37.86], [6.15, 4.58, 35.7], [1.02, 1.25, 35.7], [3.78, 0.78, 35.7], [3.38, 5.05, 35.7], [6.93, 2.91, 33.54], [8.54, 6.17, 32.66], [3.58, 2.91, 32.71], [5.16, 6.18, 31.78], [1.12, 1.34, 29.64], [5.9, 4.46, 29.66], [2.0, 4.02, 29.76], [5.07, 1.8, 29.58], [5.28, 6.24, 27.57], [8.72, 5.48, 26.99]], "relaxed_positions_A": [[4.36, 2.14, 7.24], [1.39, 1.3, 7.69], [6.09, 4.48, 7.79], [6.1, 2.25, 8.14], [5.95, 0.16, 8.19], [4.46, 5.87, 8.41], [7.86, 5.16, 8.7], [3.08, 4.29, 8.35], [2.99, 2.24, 8.67], [3.2, 0.11, 9.19], [7.71, 3.19, 9.4], [4.91, 2.4, 9.73], [4.22, 6.13, 10.37], [8.16, 5.44, 10.75], [2.74, 2.02, 10.97], [6.17, 6.36, 11.3], [5.99, 4.32, 11.45], [7.93, 3.39, 11.53], [4.69, 2.76, 11.72], [6.63, 1.84, 11.84], [9.64, 6.34, 12.0], [3.19, 4.17, 12.3], [4.45, 0.74, 12.51], [4.88, 6.46, 12.88], [7.72, 3.81, 13.55], [4.93, 3.02, 13.92], [9.41, 6.12, 14.13], [2.96, 3.93, 14.44], [2.76, 1.91, 14.58], [4.7, 1.02, 14.7], [1.47, 0.35, 14.87], [6.62, 5.97, 14.99], [6.43, 3.94, 15.13], [6.67, 1.76, 15.44], [4.45, 4.85, 15.65], [8.36, 4.06, 16.02], [4.5, 1.42, 16.69], [1.71, 0.63, 17.06], [6.19, 3.72, 17.27], [6.44, 1.54, 17.58], [9.46, 6.02, 17.72], [4.7, 5.13, 17.84], [8.17, 4.46, 18.01], [3.4, 3.57, 18.13], [3.21, 1.55, 18.27], [6.67, 5.87, 18.58], [1.23, 2.46, 18.79], [5.15, 1.66, 19.16], [4.5, 5.53, 19.82], [8.41, 4.74, 20.2], [2.97, 1.31, 20.41], [6.43, 5.64, 20.71], [6.23, 3.63, 20.84], [1.48, 2.72, 20.97], [4.93, 2.09, 21.15], [6.87, 1.17, 21.26], [3.22, 5.64, 21.41], [3.42, 3.46, 21.73], [4.72, 0.04, 21.95], [5.16, 5.83, 22.34], [7.94, 3.11, 22.95], [5.15, 2.3, 23.27], [2.97, 5.38, 23.53], [3.17, 3.23, 23.98], [3.07, 1.2, 24.27], [4.99, 0.32, 23.99], [4.92, 6.11, 24.34], [6.9, 5.31, 24.46], [6.73, 3.21, 24.53], [6.78, 1.05, 24.85], [4.76, 4.12, 24.99], [1.81, 3.36, 25.47], [3.6, 2.99, 50.32], [6.95, 2.97, 49.9], [6.21, 4.65, 47.76], [1.01, 1.3, 47.76], [3.8, 0.85, 47.75], [3.41, 5.1, 47.75], [6.96, 2.98, 45.6], [8.56, 6.22, 44.7], [3.61, 2.97, 44.75], [5.21, 6.22, 43.86], [1.21, 1.38, 41.7], [6.0, 4.56, 41.7], [2.06, 4.09, 41.7], [5.15, 1.85, 41.7], [5.21, 6.22, 39.54], [3.6, 2.97, 38.65], [8.57, 6.22, 38.7], [6.95, 2.97, 37.82], [6.17, 4.63, 35.66], [1.04, 1.31, 35.66], [3.81, 0.83, 35.66], [3.4, 5.1, 35.66], [6.96, 2.97, 33.5], [8.56, 6.22, 32.61], [3.61, 2.97, 32.66], [5.18, 6.23, 31.76], [1.15, 1.4, 29.62], [5.93, 4.53, 29.63], [2.04, 4.08, 29.77], [5.1, 1.87, 29.47], [5.35, 6.32, 27.52], [8.8, 5.47, 26.98]], "largest_force_eV_per_A": 0.074}, "notes_on_the_results": {"warnings": ["TlInTe₂'s bare levels, and so the dipole, are those of its partly filled plane, and may be far from a real surface's. So may the line-up, where the crystals hardly bond."]}, "run_times": ["structure search with the learned potential PET-MAD and D3 (104 atoms): 163 s on 16 vCPUs (AMD EPYC).", "r²SCAN+rVV10 potentials and edges of a bulk crystal in our DFT code, 2 runs (8 to 12 atoms): 8 to 13 s each on 16 vCPUs (AMD EPYC, Intel Xeon).", "HSE06 band edges of a bulk crystal in our DFT code, 2 runs (8 to 12 atoms): 9 to 12 s each on 16 vCPUs (AMD EPYC).", "r²SCAN+rVV10 relaxation of a slab in our DFT code, 3 runs (32 to 104 atoms): 49 to 1,341 s each on 16 vCPUs (Intel Xeon).", "r²SCAN+rVV10 single point of a slab in our DFT code, 3 runs (32 to 104 atoms): 38 to 174 s each on 16 vCPUs (Intel Xeon)."]}